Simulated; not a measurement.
{"material": "R-3m Bi₃Se₄(0001) on F-43m CdS(111)A", "family": "metals on semiconductors and insulators", "design": {"substrate": "CdS F-43m", "film": "Bi3Se4", "fit": 1}, "method": "One abrupt interface between two stoichiometric slabs in vacuum, at 0 K, with the film strained to the substrate. Indices are on the axes of each space group's standard setting. Each crystal was relaxed beforehand in r²SCAN+rVV10 in VASP. The learned potential PET-MAD ranked its faces and endings, and with D3 chose the arrangement, and but for magnetic metals and some other magnets set the film's thinning and inner displacements and each slab's far face, which DFT holds as they are. r²SCAN+rVV10 in our DFT code (PAW, 480 eV, dipole correction) relaxed up to 6 Å on each side of the interface, and the same atoms of each slab alone, for up to three pairs of endings. The values are those of the pair with the highest work of separation less the cost of its two cuts, which is the potential's less what the bare slabs gain in DFT. Band edges are those of the unstrained bulk crystals in HSE06, plus any spin–orbit shift from r²SCAN in VASP, lined up by the atoms' potentials in each slab's middle, and followed to the interface along any field there.", "check_against_measurements": {"summary": "The barriers were compared with published measurements on 249 pairs, whatever face was measured and with a pair's two barriers related by its measured gap, and were 0.45 eV off for electrons and 0.53 for holes (root mean square), with the largest misses on wide gaps. Their differences between two substrates under one metal beat predicting none, though for electrons only narrowly without the gaps of over 5 eV, but those between two metals on one substrate didn't: they were 0.44 eV off against 0.38, though 70% of those measured at 0.2 eV or more had the right sign. The works were compared with those of 62 pairs, mostly from liquid drops on ceramics or glass and then raised by 28% (the median by which the solid metals' calculated surface energies exceed their liquids' measured surface tensions), and were 0.76 J/m² too high on average, most of all on nitrides, SiC and diamond, and their differences were worse than predicting none (1.04 against 0.54 J/m²). The dipole is unchecked. Where two metals' barriers were calculated to differ by 0.65 eV or more, the measured difference was typically a third of that, so a ranking of metals is the calculation's, and may not hold in real contacts. The 25 electron barriers that were calculated at 0.6 eV or less, with 1.5 eV or more for holes, were 0.5 eV too low on average. About a fifth of the library was added after this comparison: most of its magnets, ordered alloys and semimetals, every crystal of over 24 atoms, and those with Pr, Nd or a noble gas. Eleven electron barriers with those metals, seven of them Cr's, were then 0.77 eV off, or 0.43 without Cr on BN, which was 2.2 eV too low. Three more were stopped unfinished.", "properties": {"electron barrier": {"bar": "missed, with an error in a change of substrate of 0.63 eV, against a bar of 0.40 and 1.31 for predicting no change", "least_change_taken_as_resolved": "0.65 eV"}, "hole barrier": {"bar": "missed, with an error in a change of substrate of 0.80 eV, against a bar of 0.40 and 1.71 for predicting no change", "least_change_taken_as_resolved": "0.8 eV"}}, "failed": {"a barrier's change between two metals on one substrate": "an error of 0.44 eV, against a bar of 0.40 and 0.38 for predicting no change", "work of separation": "an error in a change of 1.04 J/m², against a bar of 0.45 and 0.54 for predicting no change"}}, "known_limit": "Against measurements of liquid metals on crystals with a gap, this method's works of separation did worse than predicting no change. They are those of ideal, clean faces, and can be many times the measured ones, above all on diamond, SiC and nitrides. Our DFT code often warns that a k-mesh, which is shifted off Γ, lacks the crystal's symmetry. For 107 bulk crystals with that warning, the HSE06 gaps were within 0.1 eV of VASP's. Its effect on the slabs is untested.", "warnings": ["Nothing tests how far the two crystals would react in time, or whether this interface could be grown. Other faces, endings or oxygen contents can give very different values."], "caution": "Some of these results are doubtful; see the notes after them.", "substrate": {"formula": "CdS", "space_group": "F-43m", "lattice_lengths_A": [5.862, 5.862, 5.862], "face": "(111)A", "cells_in_the_ending": 4, "outer_planes_before_relaxing": "S, Cd₄ at 2.5 Å", "on_the_relaxed_bare_face": "each element's outermost atom lies at a depth of 0.0 Å for S and 1.5 Å for Cd", "hse06_gap_eV": 2.11, "r2scan_rvv10_gap_without_spin_orbit_coupling_eV": 1.5, "spin_orbit_coupling_included": true, "bare_ionisation_energy_eV": 6.64, "bare_electron_affinity_eV": 4.53}, "film": {"formula": "Bi3Se4", "space_group": "R-3m", "lattice_lengths_A": [4.327, 4.327, 37.874], "face": "(0001)", "cells_in_the_ending": 1, "outer_planes_before_relaxing": "Se, Bi at 1.4 Å", "on_the_relaxed_bare_face": "each element's outermost atom lies at a depth of 0.0 Å for Se and 1.5 Å for Bi", "note": "The lattice lengths are the unstrained crystal's, and the bare levels the strained film's.", "bare_work_function_eV": 4.44}, "fit": "4 cells of Bi₃Se₄(0001) on 4 of CdS(111)A, with [2-1-10] along [10-1], in 59.5 Å² and 84 atoms; the film is strained by −4.2% and −4.2% in the plane and +6.6% along its normal", "values": {"electron_barrier_eV": 0.02, "hole_barrier_eV": 2.09, "work_of_separation_J_per_m2": 0.61, "shortest_distance_across_A": 2.62, "interface_dipole_eV": -0.11}, "standard_errors": {"electron_barrier_eV": 0.2, "hole_barrier_eV": 0.2, "interface_dipole_eV": 0.2}, "definitions": {"electron_barrier_eV": "The substrate's conduction edge less the Fermi level.", "hole_barrier_eV": "The Fermi level less the substrate's valence edge.", "work_of_separation_J_per_m2": "The energy to part the interface into two relaxed slabs, with the film still strained.", "shortest_distance_across_A": "The shortest distance between an atom of the substrate and one of the film.", "interface_dipole_eV": "How far joining raises the film's levels against the substrate's, from where a common vacuum level puts them.", "standard_errors": "Rough allowances for tied endings, a field in a slab, charge in r²SCAN's bands or a semimetal's gap on the k-mesh. They aren't statistical, and leave out the method's own error."}, "search": ["the learned potential PET-MAD, with D3's dispersion, relaxed 32 placings of 2 pairs of endings, and has a work of separation of 0.67 J/m² for this one", "CdS(111)A is made neutral by a partly filled outer plane, and ends, before relaxing and in 4 cells of its face, in S, Cd₄ at 2.5 Å", "Bi₃Se₄ ends, before relaxing and in one cell of its face, in Se, Bi at 1.4 Å"], "other_endings": ["in the same DFT with CdS ending in Cd₃, S₄ at 0.8 Å, which ranks 0.13 J/m² behind: electron barrier 1.06 eV, hole barrier 1.05 eV, dipole −0.42 eV and work of separation 0.38 J/m², with a bare ionisation energy of 5.90 eV for CdS and Se–Cd nearest across (its joined cell's furthest atom, of Cd, moved 0.67 Å)"], "bonding": "shortest distance across 2.62 Å (Se–Cd, the film's atom first); contacts within 1.17 times their covalent radii and 0.7 Å of both atoms' shortest: Se–Cd 5.0 per nm² at 2.62–2.78 Å, Bi–S 3.4 per nm² at 2.64–2.65 Å", "structure": {"cell_A": [[8.29, 0.0, 0.0], [-4.145, 7.179, 0.0], [0.0, 0.0, 50.4]], "symbols": "S S S Cd Cd Cd Cd S S S S Cd Cd Cd Cd S S S S Cd Cd Cd Cd S S S S Cd Cd Cd Cd S S S S Cd Cd Cd Cd S S S S Cd Cd Cd Cd S S S S Cd Cd Cd Cd S Se Bi Se Bi Se Bi Se Se Bi Se Bi Se Bi Se Se Bi Se Bi Se Bi Se Se Bi Se Bi Se Bi Se", "substrate_atoms": 56, "positions_from_the_learned_potential_A": [[2.02, 6.01, 7.49], [4.14, 2.34, 7.49], [-2.03, 6.01, 7.5], [4.14, 6.73, 8.48], [5.83, 3.82, 8.48], [4.14, 0.0, 8.45], [2.46, 3.81, 8.49], [-0.0, 0.01, 10.98], [-2.07, 3.58, 10.97], [4.14, 0.0, 11.01], [2.06, 3.58, 10.98], [2.09, 1.19, 11.82], [-0.01, 4.8, 11.82], [6.2, 1.19, 11.82], [4.14, 4.79, 11.84], [2.07, 1.2, 14.36], [-0.0, 4.79, 14.36], [6.22, 1.2, 14.36], [4.15, 4.79, 14.36], [4.15, 2.39, 15.2], [2.07, 5.98, 15.2], [-0.0, 2.39, 15.2], [-2.07, 5.98, 15.2], [4.15, 2.39, 17.74], [2.07, 5.98, 17.74], [-0.0, 2.39, 17.74], [-2.07, 5.98, 17.74], [-2.07, 3.59, 18.59], [-0.0, 0.0, 18.59], [2.07, 3.59, 18.59], [4.15, 0.0, 18.59], [-2.07, 3.59, 21.13], [-0.0, 0.0, 21.13], [2.07, 3.59, 21.13], [4.15, 0.0, 21.13], [0.0, 4.79, 21.97], [2.07, 1.2, 21.97], [4.15, 4.79, 21.97], [6.22, 1.2, 21.97], [0.0, 4.79, 24.51], [2.07, 1.2, 24.51], [4.15, 4.79, 24.51], [6.22, 1.2, 24.51], [2.07, 5.99, 25.31], [4.15, 2.4, 25.36], [-2.08, 5.98, 25.34], [-0.01, 2.39, 25.27], [2.13, 5.98, 27.85], [4.24, 2.41, 27.94], [-2.05, 5.99, 27.9], [-0.01, 2.35, 27.8], [0.05, 0.03, 28.74], [-1.93, 3.63, 28.83], [0.07, 7.15, 28.63], [2.11, 3.54, 28.56], [0.54, 4.13, 30.57], [0.77, 6.74, 42.91], [2.85, 0.76, 41.39], [-1.3, 5.54, 39.29], [-3.37, 6.74, 37.54], [2.91, 0.67, 35.95], [-1.98, 5.9, 33.2], [7.88, 0.05, 31.31], [-1.3, 3.15, 42.91], [4.92, 4.35, 41.39], [4.92, 1.95, 39.29], [2.85, 3.15, 37.54], [4.96, 4.33, 35.86], [4.5, 2.13, 33.12], [2.06, 3.02, 33.68], [-3.37, 6.74, 42.91], [6.99, 0.76, 41.39], [2.85, 5.54, 39.29], [0.78, 6.74, 37.54], [7.03, 0.76, 35.9], [1.09, 5.59, 32.67], [3.49, 0.37, 31.26], [2.84, 3.15, 42.91], [0.77, 4.35, 41.39], [0.78, 1.95, 39.29], [-1.29, 3.15, 37.54], [0.73, 4.4, 36.07], [-0.32, 2.44, 32.37], [5.23, 4.06, 31.34]], "relaxed_positions_A": [[2.02, 6.01, 7.49], [4.14, 2.34, 7.49], [-2.03, 6.01, 7.5], [4.14, 6.73, 8.48], [5.83, 3.82, 8.48], [4.14, 0.0, 8.45], [2.46, 3.81, 8.49], [-0.0, 0.01, 10.98], [-2.07, 3.58, 10.97], [4.14, 0.0, 11.01], [2.06, 3.58, 10.98], [2.09, 1.19, 11.82], [-0.01, 4.8, 11.82], [6.2, 1.19, 11.82], [4.14, 4.79, 11.84], [2.07, 1.2, 14.36], [0.0, 4.79, 14.36], [6.22, 1.2, 14.36], [4.15, 4.79, 14.36], [4.15, 2.39, 15.2], [2.07, 5.98, 15.2], [0.0, 2.39, 15.2], [-2.07, 5.98, 15.2], [4.15, 2.39, 17.74], [2.07, 5.98, 17.74], [0.0, 2.39, 17.74], [-2.07, 5.98, 17.74], [-2.07, 3.59, 18.59], [0.0, 0.0, 18.59], [2.07, 3.59, 18.59], [4.15, 0.0, 18.59], [-2.07, 3.59, 21.13], [0.0, 0.0, 21.13], [2.07, 3.59, 21.13], [4.15, 0.0, 21.13], [0.0, 4.79, 21.97], [2.07, 1.2, 21.97], [4.15, 4.79, 21.97], [6.22, 1.2, 21.97], [0.0, 4.79, 24.51], [2.07, 1.2, 24.51], [4.15, 4.79, 24.51], [6.22, 1.2, 24.51], [2.08, 5.98, 25.33], [4.15, 2.39, 25.4], [-2.07, 5.98, 25.36], [-0.0, 2.39, 25.3], [2.15, 5.96, 27.86], [4.26, 2.4, 27.97], [-2.02, 5.99, 27.9], [0.03, 2.35, 27.81], [0.07, 0.01, 28.74], [-1.89, 3.64, 28.86], [0.11, 7.12, 28.72], [2.15, 3.53, 28.67], [0.54, 4.19, 30.59], [0.73, 6.76, 42.85], [2.8, 0.78, 41.33], [-1.34, 5.57, 39.24], [-3.41, 6.76, 37.49], [2.86, 0.69, 35.86], [-2.01, 5.89, 33.19], [7.77, 0.06, 31.29], [-1.34, 3.17, 42.85], [4.88, 4.37, 41.33], [4.88, 1.98, 39.24], [2.81, 3.17, 37.49], [4.92, 4.35, 35.77], [4.54, 2.11, 33.21], [2.04, 3.02, 33.65], [-3.42, 6.76, 42.85], [6.95, 0.78, 41.33], [2.8, 5.57, 39.24], [0.73, 6.76, 37.49], [6.98, 0.79, 35.83], [1.11, 5.61, 32.74], [3.47, 0.39, 31.31], [2.8, 3.17, 42.85], [0.73, 4.37, 41.33], [0.73, 1.98, 39.24], [-1.34, 3.17, 37.49], [0.68, 4.43, 36.01], [-0.37, 2.45, 32.37], [5.23, 4.03, 31.36]], "largest_force_eV_per_A": 0.039}, "notes_on_the_results": {"warnings": ["CdS's bare levels, and so the dipole, are those of its partly filled plane, and may be far from a real surface's. So may the line-up, where the crystals hardly bond.", "The Fermi level has reached r²SCAN's own conduction band, whose carriers hold it back, so the barriers are less sure. The edges are read just behind the relaxed atoms.", "The joined cell has rearranged, moving an atom of S in CdS by 1.8 Å and an atom of Se in Bi₃Se₄ by 2.1 Å, and another search could end elsewhere.", "The crystals have begun to react or mix, and the values include that. These atoms have lost at least half of their shortest bonds to their own crystal, and are bonded to the other: 1 Bi of Bi₃Se₄ (from Se to S).", "Alone, the slab of CdS has rearranged, moving an atom of S by 2.5 Å. Its bare levels are that slab's, and the work is measured against it."]}, "run_times": ["structure search with the learned potential PET-MAD and D3 (84 atoms): 252 s on 16 vCPUs (AMD EPYC).", "r²SCAN+rVV10 potentials and edges of a bulk crystal in our DFT code (2 atoms): 13 s on 16 vCPUs (Intel Xeon).", "HSE06 band edges of a bulk crystal in our DFT code (2 atoms): 7 s on 16 vCPUs (Intel Xeon).", "r²SCAN+rVV10 relaxation of a slab in our DFT code, 5 runs (28 to 84 atoms): 33 to 458 s each on 16 vCPUs (Intel Xeon).", "r²SCAN+rVV10 single point of a slab in our DFT code, 5 runs (28 to 84 atoms): 60 to 397 s each on 16 vCPUs (AMD EPYC, Intel Xeon)."]}